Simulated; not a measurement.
{"series": "Diffusion of Co in place of Ru, with one Ru vacancy, along interfaces of RuAl (CsCl type)", "what_changes": "the liner or cap", "about": "These values are gathered from the members' own records, and the series may have further members that aren't given here. A pair of members is compared in the methods that have both. The methods disagree on it if two put it in opposite orders, each by more than any stated margin, and it's otherwise too close to tell if one is within that margin. Signs are counted likewise. A percentage is null where the mean size is within the margin. Agreement between methods doesn't show that they're right.", "quantities": [{"quantity": "migration barrier in the easiest direction, in eV", "methods_and_checks": ["r²SCAN forms and saddles in the DFT code, from a learned potential's search, with the other methods as single points on those structures, scaled to their own lattices. They're at 0 K, with one defect in a small periodic cell. Each migration barrier counts from the lowest state in its own cell, so an interface that binds the mover can have a higher one than the crystal and still carry more. A migration barrier leaves out the cost of forming the defect. Antisites weren't sought beside a guest, while one of the host's own defects stands for any small group that was found with that atom less or more. Guests weren't tried inside the liner or cap. This sort missed its lab check, of activation energies along wires' interfaces. Differences between liners or caps were off by 0.39 eV, or 128% of their measured size. Real liners and caps are often amorphous, and ours are crystals."], "members": [{"member": "coincidence interface of RuAl(110) with O-terminated α-quartz SiO2(0001)", "note": "For Co in place of Ru, with one Ru vacancy, at the interface: in r²SCAN, the cell without the defect is magnetic, which may be an artefact. For Co in place of Ru, with one Ru vacancy, at the interface: its highest hop along [1-10] moves 4 atoms at once, by 8.4 Å in all, in a cell only 8.4 Å wide, so its barrier may depend on that width. The clean interface already has Ru on sites of the crystal's Al (2.4 to 2.6 Å from the plane). Sites here are named by their atoms in the clean cell. So a guest or vacancy in such an atom's place is really on the other sublattice, and its binding includes that antisite's removal, while the other element in its place restores the crystal's order.", "r²SCAN": 3.25, "PBEsol": 3.21, "RPBE": 2.96}, {"member": "coincidence interface of RuAl(110) with Ti-terminated TiN(111)", "r²SCAN": 2.94, "PBEsol": 3.04, "RPBE": 2.74}], "agreement": {"margin": 0.05, "PBEsol against r²SCAN": {"on_each_member's_sign": {"agree": 2, "disagree": 0}, "on_each_pair's_order": {"agree": 1, "disagree": 0}, "mean_difference": 0.03, "mean_absolute_difference_as_percent_of_the_mean_size": 2.3, "mean_absolute_difference_in_changes_between_members_as_percent_of_their_mean_size": 45.2}, "RPBE against r²SCAN": {"on_each_member's_sign": {"agree": 2, "disagree": 0}, "on_each_pair's_order": {"agree": 1, "disagree": 0}, "mean_difference": -0.245, "mean_absolute_difference_as_percent_of_the_mean_size": 7.9, "mean_absolute_difference_in_changes_between_members_as_percent_of_their_mean_size": 29.0}}}, {"quantity": "segregation energy of the lowest state, in eV (negative where it's bound)", "methods_and_checks": ["r²SCAN forms and saddles in the DFT code, from a learned potential's search, with the other methods as single points on those structures, scaled to their own lattices. They're at 0 K, with one defect in a small periodic cell. Each migration barrier counts from the lowest state in its own cell, so an interface that binds the mover can have a higher one than the crystal and still carry more. A migration barrier leaves out the cost of forming the defect. Antisites weren't sought beside a guest, while one of the host's own defects stands for any small group that was found with that atom less or more. Guests weren't tried inside the liner or cap. This sort missed its lab check, of activation energies along wires' interfaces. Differences between liners or caps were off by 0.39 eV, or 128% of their measured size. Real liners and caps are often amorphous, and ours are crystals. "], "members": [{"member": "coincidence interface of RuAl(110) with O-terminated α-quartz SiO2(0001)", "note": "For Co in place of Ru, with one Ru vacancy, at the interface: in r²SCAN, the cell without the defect is magnetic, which may be an artefact. For Co in place of Ru, with one Ru vacancy, at the interface: its highest hop along [1-10] moves 4 atoms at once, by 8.4 Å in all, in a cell only 8.4 Å wide, so its barrier may depend on that width. The clean interface already has Ru on sites of the crystal's Al (2.4 to 2.6 Å from the plane). Sites here are named by their atoms in the clean cell. So a guest or vacancy in such an atom's place is really on the other sublattice, and its binding includes that antisite's removal, while the other element in its place restores the crystal's order.", "r²SCAN": -3.76, "PBEsol": -3.27, "RPBE": -3.34}, {"member": "coincidence interface of RuAl(110) with Ti-terminated TiN(111)", "r²SCAN": -0.3, "PBEsol": -0.46, "RPBE": -0.37}], "agreement": {"margin": 0.05, "PBEsol against r²SCAN": {"on_each_member's_sign": {"agree": 2, "disagree": 0}, "on_each_pair's_order": {"agree": 1, "disagree": 0}, "mean_difference": 0.165, "mean_absolute_difference_as_percent_of_the_mean_size": 16.0, "mean_absolute_difference_in_changes_between_members_as_percent_of_their_mean_size": 18.8}, "RPBE against r²SCAN": {"on_each_member's_sign": {"agree": 2, "disagree": 0}, "on_each_pair's_order": {"agree": 1, "disagree": 0}, "mean_difference": 0.175, "mean_absolute_difference_as_percent_of_the_mean_size": 12.1, "mean_absolute_difference_in_changes_between_members_as_percent_of_their_mean_size": 14.2}}}, {"quantity": "migration barrier in the easiest direction less the perfect crystal's, in eV", "methods_and_checks": ["r²SCAN forms and saddles in the DFT code, from a learned potential's search, with the other methods as single points on those structures, scaled to their own lattices. They're at 0 K, with one defect in a small periodic cell. Each migration barrier counts from the lowest state in its own cell, so an interface that binds the mover can have a higher one than the crystal and still carry more. A migration barrier leaves out the cost of forming the defect. Antisites weren't sought beside a guest, while one of the host's own defects stands for any small group that was found with that atom less or more. Guests weren't tried inside the liner or cap. This sort missed its lab check, of activation energies along wires' interfaces. Differences between liners or caps were off by 0.39 eV, or 128% of their measured size. Real liners and caps are often amorphous, and ours are crystals."], "members": [{"member": "coincidence interface of RuAl(110) with O-terminated α-quartz SiO2(0001)", "note": "For Co in place of Ru, with one Ru vacancy, at the interface: in r²SCAN, the cell without the defect is magnetic, which may be an artefact. For Co in place of Ru, with one Ru vacancy, at the interface: its highest hop along [1-10] moves 4 atoms at once, by 8.4 Å in all, in a cell only 8.4 Å wide, so its barrier may depend on that width. The clean interface already has Ru on sites of the crystal's Al (2.4 to 2.6 Å from the plane). Sites here are named by their atoms in the clean cell. So a guest or vacancy in such an atom's place is really on the other sublattice, and its binding includes that antisite's removal, while the other element in its place restores the crystal's order.", "r²SCAN": 1.04, "PBEsol": 0.94, "RPBE": 0.93}, {"member": "coincidence interface of RuAl(110) with Ti-terminated TiN(111)", "r²SCAN": 0.73, "PBEsol": 0.78, "RPBE": 0.71}], "agreement": {"margin": 0.05, "PBEsol against r²SCAN": {"on_each_member's_sign": {"agree": 2, "disagree": 0}, "on_each_pair's_order": {"agree": 1, "disagree": 0}, "mean_difference": -0.025, "mean_absolute_difference_as_percent_of_the_mean_size": 8.5, "mean_absolute_difference_in_changes_between_members_as_percent_of_their_mean_size": 48.4}, "RPBE against r²SCAN": {"on_each_member's_sign": {"agree": 2, "disagree": 0}, "on_each_pair's_order": {"agree": 1, "disagree": 0}, "mean_difference": -0.065, "mean_absolute_difference_as_percent_of_the_mean_size": 7.3, "mean_absolute_difference_in_changes_between_members_as_percent_of_their_mean_size": 29.0}}}, {"quantity": "activation energy of that mover's dilute flux in the easiest direction less the perfect crystal's, in eV (with the segregation energy counted)", "methods_and_checks": ["r²SCAN forms and saddles in the DFT code, from a learned potential's search, with the other methods as single points on those structures, scaled to their own lattices. They're at 0 K, with one defect in a small periodic cell. Each migration barrier counts from the lowest state in its own cell, so an interface that binds the mover can have a higher one than the crystal and still carry more. A migration barrier leaves out the cost of forming the defect. Antisites weren't sought beside a guest, while one of the host's own defects stands for any small group that was found with that atom less or more. Guests weren't tried inside the liner or cap. This sort missed its lab check, of activation energies along wires' interfaces. Differences between liners or caps were off by 0.39 eV, or 128% of their measured size. Real liners and caps are often amorphous, and ours are crystals. "], "members": [{"member": "coincidence interface of RuAl(110) with O-terminated α-quartz SiO2(0001)", "note": "For Co in place of Ru, with one Ru vacancy, at the interface: in r²SCAN, the cell without the defect is magnetic, which may be an artefact. For Co in place of Ru, with one Ru vacancy, at the interface: its highest hop along [1-10] moves 4 atoms at once, by 8.4 Å in all, in a cell only 8.4 Å wide, so its barrier may depend on that width. The clean interface already has Ru on sites of the crystal's Al (2.4 to 2.6 Å from the plane). Sites here are named by their atoms in the clean cell. So a guest or vacancy in such an atom's place is really on the other sublattice, and its binding includes that antisite's removal, while the other element in its place restores the crystal's order.", "r²SCAN": -2.73, "PBEsol": -2.33, "RPBE": -2.41}, {"member": "coincidence interface of RuAl(110) with Ti-terminated TiN(111)", "r²SCAN": 0.43, "PBEsol": 0.31, "RPBE": 0.34}], "agreement": {"margin": 0.05, "PBEsol against r²SCAN": {"on_each_member's_sign": {"agree": 2, "disagree": 0}, "on_each_pair's_order": {"agree": 1, "disagree": 0}, "mean_difference": 0.14, "mean_absolute_difference_as_percent_of_the_mean_size": 16.5, "mean_absolute_difference_in_changes_between_members_as_percent_of_their_mean_size": 16.5}, "RPBE against r²SCAN": {"on_each_member's_sign": {"agree": 2, "disagree": 0}, "on_each_pair's_order": {"agree": 1, "disagree": 0}, "mean_difference": 0.115, "mean_absolute_difference_as_percent_of_the_mean_size": 13.0, "mean_absolute_difference_in_changes_between_members_as_percent_of_their_mean_size": 13.0}}}]}